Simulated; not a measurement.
{"property": "local vibrational modes of a defect", "host": "cuprite Cu₂O", "formula": "Cu2O", "defect": "a vacancy of O paired with an interstitial H", "symbol": "v_O–H_i", "charge": "-1", "space_group_of_the_host": "Pn-3m", "series": ["Local modes of an interstitial H paired with another defect, in cuprite Cu₂O", "Local modes of v_O–H_i in cuprite Cu₂O, by charge", "Local modes of v_O–H_i(-1) across hosts"], "method": "Every value is calculated by DFT, and not measured, in the plane-wave PAW program VASP 6.6.1, and is in the meta-GGA r²SCAN unless it's under another method's name. The cell has 120 sites, on the lattice of r²SCAN in our DFT code, with one mean-value k-point, a cutoff of 500 eV and the PAW files Cu_GW, H_GW and O_GW_new. Its charge has a uniform background, and its forces no correction for that. Each run began with a rough one in PBEsol, from neutral atoms, whose mismatch in charge can set off a BRMIX warning there. The form and spin that it starts from were the lowest at this charge in HSE06, in a search of many sites, shapes and spins in our DFT code, on an earlier build, in which this charge is stable for some Fermi levels. That leaves out states whose carrier spreads into the host's bands. Such a search misses a lower form in about 4% of cases. r²SCAN relaxed that start, and moved the light atom (H#1) by ±0.02 Å along three axes. The other force constants began as the perfect supercell's in r²SCAN, with guessed springs for new bonds. Those that a local mode needs were then calculated, by further moves along it, until at least 95% of it lay along calculated moves. That analysis is by our own code. To compare methods, r²SCAN, the screened hybrid HSE06 and the GGAs PBEsol and RPBE were each set to relax the defect in a cell of 72 sites with one k-point, and to move it there along the highest of those modes, up to three (only the highest of a degenerate set), allowing for a small change in their shape. All keep that one lattice. Each method's own would change its values. There is no dispersion term, spin–orbit coupling, temperature or zero-point expansion of the lattice.", "lab_check": "For modes of H, r²SCAN passed a check against 43 measured lines, mostly stretches, in Si, Ge, III–V and II–VI compounds and oxides. Taking the anharmonic fundamental where one is given, it was 3.3% off on average and 12% at worst, and its changes between defects in one host were 15% off, with the right sign in all 61 that were over 3%. Ten of those stretches have only a harmonic value, which was 5% too high on average. With the same anharmonic shifts, HSE06 was about 4% off (mostly too high), PBEsol 6% (mostly too low) and RPBE 3%. Over both H and heavier atoms, 45 isotope shifts were 4.6% off. Most of the measured lines were read in abstracts, reviews and tables, and no mode in a gap of the host's bands was among them.", "known_error": "Most defects' modes in such crystals differ by under 3% between this cell and a smaller one. But among those for which the smaller was given up, as here, they differed by up to 15%, and no cell larger than this one was tried. Harder PAW files at 950 eV changed 115 defects' modes by 0.5% on average and 7% at most. Moving every atom changed three defects' by at most 0.2%. A mode near a band's edge can count as local in one cell and not in another, and one can be missed if it's weakly localised, above all in a gap, or if it lies mostly on a displaced neighbour. Under 1,000 cm⁻¹ HSE06's values, which come from its forces, are now and then rough. ", "definitions": "A local mode here lies outside the perfect crystal's phonon bands (over 1% above their top, or in a gap and 2.5% clear of them), and has at least 30% of its kinetic energy on the light atoms and their neighbours. The defect's other atoms may have modes of their own, which are given apart, and only where they were calculated and lie over 2% above the bands. The point group is that of the atoms within about 3 Å of the defect, to 0.05 Å. Modes that it makes degenerate are given as one, at their mean, since the cell's shape and its k-points can split them, and can lower the point group too. Wavenumbers are harmonic unless they're called anharmonic, and are for each element's commonest isotope. Whether a mode shows in infrared absorption or Raman scattering isn't calculated. A light atom's force constants and own wavenumbers are with every other atom held, along its three principal axes, and aren't lines of a spectrum. Its quartiles are those of the wavenumbers among which its kinetic energy along that axis is shared once all atoms move. Inside the host's bands these are rough, since they rest mostly on the perfect crystal's force constants, and are no sharp lines. A small v is a vacancy.", "notes": ["A smaller cell, of 72 sites, was tried first and given up. A light atom's bond came out 1.1% off the search's."], "structure_in_r²SCAN": {"shape": "One H lies between the sites, with 4 Cu at 1.71 to 1.96 Å. A 4-fold site of O is empty, 2.00 Å from the H. Of the host's other atoms, these have drawn together: Cu–Cu from 3.00 to 2.49 Å, Cu–Cu from 3.00 to 2.38 Å, Cu–Cu from 3.00 to 2.47 Å, Cu–Cu from 3.00 to 2.48 Å and Cu–Cu from 3.00 to 2.35 Å, and 1 more pairs.", "point_group": "C2v", "atoms_Å": {"H#1": "0.000 0.000 0.000", "Cu#2": "-1.226 -0.841 -0.840", "Cu#3": "-1.227 0.835 0.845", "Cu#4": "1.302 -1.022 1.015", "Cu#5": "1.312 1.035 -1.021"}, "largest_force_left_eV/Å": 0.01}, "electrons_in_r²SCAN": {"net_spin_μB": 0, "least_gap_within_one_spin_at_the_k_point_eV": 0.38, "energies_of_other_net_spins_above_it_unrelaxed_with_72_sites_and_one_k_point_eV": {"2 μB": 0.5}}, "top_of_the_host's_phonon_bands_in_r²SCAN": "648 cm⁻¹, from the force constants of a perfect cell of 120 sites. Those lack the long-range field of the longest longitudinal optical waves, which may lie higher, or in a gap. Without that field a gap among the optical bands can also close, and a mode in it then isn't listed.", "local_modes": [{"r²SCAN_wavenumber_cm⁻¹": 1217, "degeneracy": 1, "lies": "88% above the host's phonon bands", "shares_of_its_kinetic_energy": {"H#1": 0.98}, "moves_for_a_longest_of_1": {"H#1": "1.00 -0.01 0.00"}, "changes_of_bonds_with_those_moves": {"H#1–Cu#3": 0.73, "H#1–Cu#2": 0.72, "H#1–Cu#4": -0.68, "H#1–Cu#5": -0.66}, "direction_of_H#1's_move": "0° from a ⟨100⟩ direction", "isotopes_in_r²SCAN": [{"change": "D in place of H at H#1", "wavenumber_cm⁻¹": 871, "shift_cm⁻¹": -345.8, "ratio_of_H's_to_D's": 1.397}], "by_method_with_72_sites_and_one_k_point_cm⁻¹": {"r²SCAN": 1262, "HSE06": 1336, "PBEsol": 1228, "RPBE": 1240}, "methods'_range_as_%_of_their_mean": 8.5}, {"r²SCAN_wavenumber_cm⁻¹": 995, "degeneracy": 1, "lies": "54% above the host's phonon bands", "shares_of_its_kinetic_energy": {"H#1": 0.98}, "moves_for_a_longest_of_1": {"H#1": "0.00 0.70 0.72"}, "changes_of_bonds_with_those_moves": {"H#1–Cu#3": -0.7, "H#1–Cu#2": 0.7}, "direction_of_H#1's_move": "1° from a ⟨110⟩ direction", "isotopes_in_r²SCAN": [{"change": "D in place of H at H#1", "wavenumber_cm⁻¹": 714, "shift_cm⁻¹": -280.8, "ratio_of_H's_to_D's": 1.393}], "by_method_with_72_sites_and_one_k_point_cm⁻¹": {"r²SCAN": 1048, "HSE06": 1094, "PBEsol": 1055, "RPBE": 1038}, "methods'_range_as_%_of_their_mean": 5.3}], "light_atoms_in_r²SCAN": [{"atom": "H#1", "neighbours_Å": {"Cu#3": 1.708, "Cu#2": 1.708, "Cu#4": 1.942, "Cu#5": 1.958}, "principal_axes": [{"axis": "-1.00 0.01 0.00", "force_constant_eV/Å²": 5.4, "own_wavenumber_cm⁻¹": 1207, "quartiles_cm⁻¹": [1220, 1220, 1220]}, {"axis": "0.00 0.70 0.72", "force_constant_eV/Å²": 3.61, "own_wavenumber_cm⁻¹": 988, "quartiles_cm⁻¹": [1000, 1000, 1000]}, {"axis": "0.01 0.72 -0.70", "force_constant_eV/Å²": 1.12, "own_wavenumber_cm⁻¹": 550, "quartiles_cm⁻¹": [450, 570, 580]}], "harmonic_zero_point_energy_saved_by_D_meV": 49}], "bonds_by_method_with_72_sites_and_one_k_point_Å": {"mean from H#1 to Cu#3 and Cu#2": {"r²SCAN": 1.691, "HSE06": 1.685, "PBEsol": 1.691, "RPBE": 1.699}}, "host_crystal": {"primitive_cell_Å": ["4.2470 0.0000 0.0000", "0.0000 4.2470 0.0000", "0.0000 0.0000 4.2470"], "supercell_matrices": {"120 sites": [[-2, 1, 2], [2, -2, 1], [2, 1, 2]], "72 sites": [[2, -1, -1], [-2, -1, -1], [1, 1, -2]]}}, "run_times": ["r²SCAN relaxation, force constants and local modes, in VASP, in the small cell (72 atoms): 3,687 s on 16 vCPUs (Intel Xeon).", "r²SCAN relaxation, force constants and local modes, in VASP, in the main cell (120 atoms): 5,329 s on 32 vCPUs (AMD EPYC).", "r²SCAN relaxation and displacements, in VASP, in the small cell (72 atoms): 3,373 s on 16 vCPUs (AMD EPYC).", "HSE06 relaxation and displacements, in VASP, in the small cell (72 atoms): 5,036 s on 32 vCPUs (AMD EPYC).", "PBEsol relaxation and displacements, in VASP, in the small cell (72 atoms): 813 s on 16 vCPUs (AMD EPYC).", "RPBE relaxation and displacements, in VASP, in the small cell (72 atoms): 729 s on 16 vCPUs (Intel Xeon).", "r²SCAN single point at another spin, in VASP, in the small cell (72 atoms): 425 s on 16 vCPUs (AMD EPYC)."]}